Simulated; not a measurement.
{"series": "Pairs of a vacancy of In with a defect on a site of In in bixbyite In2O3, at the charge -1", "what_changes": "the partner", "about": "These values are gathered from the members' own records, and the series may have further members that aren't given here. A pair of members is compared in the methods that have both. The methods disagree on it if two put it in opposite orders, each by more than any stated margin, and it's otherwise too close to tell if one is within that margin. Signs are counted likewise. A percentage is null where the mean size is within the margin. Agreement between methods doesn't show that they're right.", "quantities": [{"quantity": "the relaxation volume with the Fermi level tied to the valence band's edge, in Å³", "methods_and_checks": ["Plane-wave PAW DFT, from supercells' stresses, with each method on its own lattice. Against measurements, and as a share of their mean size, HSE06 missed the volumes of 12 dopants in Si, Ge, GaAs and diamond by 20% on average, the pressure shifts of 16 levels in Si, Ge, GaAs and InP by 19%, and the traceless dipoles of 6 defects in Si and diamond by 26%, with every clear sign right. Most of those levels' shifts are largely the band's own. No other host was checked, and so no oxide or nitride."], "members": [{"member": "Ga on a site of In", "HSE06": -7.7, "DD-r²SCAN": -8.0, "r²SCAN": -8.8}, {"member": "Mg on a site of In", "HSE06": -1.4, "DD-r²SCAN": -1.8, "r²SCAN": -2.8}, {"member": "Zn on a site of In", "HSE06": -0.9, "DD-r²SCAN": -1.5, "r²SCAN": -2.6}], "agreement": {"margin": 0.7, "all methods": {"on_each_member's_sign": {"agree": 3, "disagree": 0}, "on_each_pair's_order": {"agree": 2, "disagree": 0, "too_close_to_tell": 1}}, "DD-r²SCAN against HSE06": {"on_each_member's_sign": {"agree": 3, "disagree": 0}, "on_each_pair's_order": {"agree": 2, "disagree": 0, "too_close_to_tell": 1}, "mean_difference": -0.433, "mean_absolute_difference_as_percent_of_the_mean_size": 13.0, "mean_absolute_difference_in_changes_between_members_as_percent_of_their_mean_size": 4.4}, "r²SCAN against HSE06": {"on_each_member's_sign": {"agree": 3, "disagree": 0}, "on_each_pair's_order": {"agree": 2, "disagree": 0, "too_close_to_tell": 1}, "mean_difference": -1.4, "mean_absolute_difference_as_percent_of_the_mean_size": 42.0, "mean_absolute_difference_in_changes_between_members_as_percent_of_their_mean_size": 8.8}}}]}